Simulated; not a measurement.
{"material": "Fm-3m KBr(100) on P2₁2₁2₁ BaSiO₃(001)", "family": "junctions of semiconductors and insulators", "design": {"substrate": "BaSiO3", "film": "KBr", "fit": 1}, "method": "One abrupt interface between two stoichiometric slabs in vacuum, at 0 K, with the film strained to the substrate. Indices are on the axes of each space group's standard setting. Each crystal was relaxed beforehand in r²SCAN+rVV10 in VASP. The learned potential PET-MAD ranked its faces and endings, and with D3 chose the arrangement, and but for magnetic metals and some other magnets set the film's thinning and inner displacements and each slab's far face, which DFT holds as they are. r²SCAN+rVV10 in our DFT code (PAW, 480 eV, dipole correction) relaxed up to 6 Å on each side of the interface, and the same atoms of each slab alone, for up to three pairs of endings. The values are those of the pair with the highest work of separation less the cost of its two cuts, which is the potential's less what the bare slabs gain in DFT. Band edges are those of the unstrained bulk crystals in HSE06, plus any spin–orbit shift from r²SCAN in VASP, lined up by the atoms' potentials in each slab's middle, and followed to the interface along any field there.", "check_against_measurements": {"summary": "The valence offsets were compared with published measurements on 103 pairs, whatever face was measured, and the conduction offsets on 40, many of them derived from measured gaps. They were 0.91 and 0.93 eV off (root mean square). Half of the valence offsets were within 0.38 eV, but 19 missed by over 1 eV, and the worst by 3.9 eV. Sorted afterwards, those with a face that is said to be made neutral by a partly filled plane, or with a warning of a field, did no better than predicting no change, and those with a gap of over 6 eV were about 1.2 eV off. The work and the dipole are unchecked. About a fifth of the library was added after this comparison: most of its magnets, ordered alloys and semimetals, every crystal of over 24 atoms, and those with Pr, Nd or a noble gas.", "properties": {"valence offset": {"bar": "missed, with a mean error in a change of 0.92 eV, against a bar of 0.35 and 1.76 for predicting no change", "least_change_taken_as_resolved": "0.95 eV"}, "conduction offset": {"bar": "missed, with a mean error in a change of 0.70 eV, against a bar of 0.35 and 1.42 for predicting no change", "least_change_taken_as_resolved": "0.95 eV"}}}, "known_limit": "Our DFT code often warns that a k-mesh, which is shifted off Γ, lacks the crystal's symmetry. For 107 bulk crystals with that warning, the HSE06 gaps were within 0.1 eV of VASP's. Its effect on the slabs is untested.", "warnings": ["Nothing tests how far the two crystals would react in time, or whether this interface could be grown. Other faces, endings or oxygen contents can give very different values."], "substrate": {"formula": "BaSiO3", "space_group": "P2_12_12_1", "lattice_lengths_A": [4.569, 5.577, 12.419], "face": "(001)", "cells_in_the_ending": 1, "outer_planes_before_relaxing": "O, Ba at 0.3 Å, SiO at 1.0 Å, O at 1.5 Å", "on_the_relaxed_bare_face": "each element's outermost atom lies at a depth of 0.0 Å for O, 0.3 Å for Ba and 1.1 Å for Si", "hse06_gap_eV": 6.46, "r2scan_rvv10_gap_without_spin_orbit_coupling_eV": 5.34, "spin_orbit_coupling_included": true, "bare_ionisation_energy_eV": 6.37, "bare_electron_affinity_eV": -0.09}, "film": {"formula": "KBr", "space_group": "Fm-3m", "lattice_lengths_A": [6.545, 6.545, 6.545], "face": "(100)", "cells_in_the_ending": 1, "outer_planes_before_relaxing": "KBr, KBr at 3.3 Å", "on_the_relaxed_bare_face": "each element's outermost atom lies at a depth of 0.0 Å for Br and 0.0 Å for K", "note": "The lattice lengths are the unstrained crystal's, and the bare levels the strained film's.", "hse06_gap_eV": 5.52, "r2scan_rvv10_gap_without_spin_orbit_coupling_eV": 5.05, "spin_orbit_coupling_included": true, "bare_ionisation_energy_eV": 6.51, "bare_electron_affinity_eV": 1.0}, "fit": "7 cells of KBr(100) on 6 of BaSiO₃(001), with [013] along [210], in 152.9 Å² and 264 atoms; the film is strained by +3.5% and −1.5% in the plane and +0.1% along its normal", "values": {"valence_offset_eV": 0.2, "conduction_offset_eV": -0.74, "work_of_separation_J_per_m2": 0.3, "shortest_distance_across_A": 2.71, "interface_dipole_eV": 0.35, "alignment": "straddling (type I), with the lower conduction edge in KBr and the higher valence edge in KBr"}, "standard_errors": {}, "definitions": {"valence_offset_eV": "The film's valence edge less the substrate's.", "conduction_offset_eV": "The film's conduction edge less the substrate's.", "work_of_separation_J_per_m2": "The energy to part the interface into two relaxed slabs, with the film still strained.", "shortest_distance_across_A": "The shortest distance between an atom of the substrate and one of the film.", "interface_dipole_eV": "How far joining raises the film's levels against the substrate's, from where a common vacuum level puts them."}, "search": ["the learned potential PET-MAD, with D3's dispersion, relaxed 32 placings, and has a work of separation of 0.33 J/m² for this one", "BaSiO₃ ends, before relaxing and in one cell of its face, in O, Ba at 0.3 Å, SiO at 1.0 Å, O at 1.5 Å", "KBr ends, before relaxing and in one cell of its face, in KBr, KBr at 3.3 Å"], "other_endings": [], "bonding": "shortest distance across 2.71 Å (K–O, the film's atom first); contacts within 1.17 times their covalent radii and 0.7 Å of both atoms' shortest: K–O 3.9 per nm² at 2.71–2.82 Å, Br–Ba 4.6 per nm² at 3.30–3.60 Å, K–Si 0.7 per nm² at 3.46 Å, K–Ba 0.7 per nm² at 3.66 Å", "structure": {"cell_A": [[9.139, 5.577, 0.0], [-9.139, 11.153, 0.0], [0.0, 0.0, 50.4]], "symbols": "O Ba O Si O O Si O Ba O O Ba O Si O O Si O Ba O O Ba O Si O O Si O Ba O O Ba O Si O O Si O Ba O O Ba O Si O O Si O Ba O O Ba O Si O O Si O Ba O O Ba O Si O O Si O Ba O O Ba O Si O O Si O Ba O O Ba O Si O O Si O Ba O O Ba O Si O O Si O Ba O O Ba O Si O O Si O Ba O O Ba O Si O O Si O Ba O O Ba O Si O O Si O Ba O O Ba O Si O O Si O Ba O O Ba O Si O O Si O Ba O O Ba O Si O O Si O Ba O O Ba O Si O O Si O Ba O O Ba O Si O O Si O Ba O K Br K Br K Br K Br K Br K Br K Br K Br K Br K Br K Br K Br K Br K Br K Br K Br K Br K Br K Br K Br K Br K Br K Br K Br K Br K Br K Br K Br K Br K Br K Br K Br K Br K Br K Br K Br K Br K Br K Br K Br K Br K Br", "substrate_atoms": 180, "positions_from_the_learned_potential_A": [[-1.1, 7.85, 7.44], [-3.31, 9.37, 7.73], [-1.1, 10.73, 8.22], [-0.8, 6.7, 8.49], [-3.73, 6.75, 8.87], [-1.44, 7.09, 10.0], [-3.07, 7.23, 10.32], [-3.36, 8.8, 10.51], [-1.02, 10.11, 11.18], [-3.41, 6.24, 11.53], [-1.16, 9.01, 13.56], [-3.52, 7.33, 13.88], [-1.17, 6.02, 14.47], [-1.47, 10.05, 14.73], [-3.09, 9.93, 15.1], [-0.81, 9.58, 16.19], [-3.76, 9.47, 16.56], [-3.46, 7.92, 16.82], [-1.23, 6.61, 17.41], [-3.44, 10.51, 17.73], [-1.07, 7.71, 19.77], [-3.29, 9.39, 20.09], [-1.09, 10.75, 20.82], [-0.76, 6.68, 20.95], [-3.74, 6.82, 21.29], [-1.43, 7.17, 22.39], [-3.06, 7.23, 22.76], [-3.35, 8.79, 23.02], [-1.01, 10.04, 23.52], [-3.36, 6.17, 23.89], [-1.1, 13.42, 7.44], [5.83, 3.79, 7.73], [8.04, 5.15, 8.22], [-0.8, 12.28, 8.49], [-3.73, 12.33, 8.87], [-1.44, 12.67, 10.0], [-3.07, 12.81, 10.32], [-3.36, 14.38, 10.51], [-1.02, 15.69, 11.18], [-3.41, 11.82, 11.53], [-1.16, 14.58, 13.56], [-3.52, 12.91, 13.88], [-1.17, 11.6, 14.47], [-1.47, 15.62, 14.73], [6.05, 4.36, 15.1], [-0.81, 15.16, 16.19], [5.38, 3.89, 16.56], [-3.46, 13.49, 16.82], [-1.23, 12.19, 17.41], [5.7, 4.94, 17.73], [-1.14, 13.28, 19.75], [5.79, 3.81, 20.09], [8.01, 5.15, 20.72], [-0.8, 12.32, 20.97], [-3.74, 12.43, 21.37], [-1.46, 12.89, 22.39], [-3.07, 12.84, 22.85], [-3.46, 14.34, 23.23], [-1.05, 15.65, 23.44], [-3.27, 11.71, 23.95], [3.47, 2.27, 7.44], [1.26, 3.79, 7.73], [3.47, 5.15, 8.22], [-5.37, 12.28, 8.49], [0.84, 1.17, 8.87], [-6.01, 12.67, 10.0], [1.5, 1.66, 10.32], [1.21, 3.23, 10.51], [3.54, 4.53, 11.18], [-7.98, 11.82, 11.53], [3.41, 3.43, 13.56], [1.05, 1.76, 13.88], [-5.74, 11.6, 14.47], [3.1, 4.47, 14.73], [1.48, 4.36, 15.1], [3.76, 4.01, 16.19], [0.81, 3.89, 16.56], [1.11, 2.34, 16.82], [-5.8, 12.19, 17.41], [1.13, 4.94, 17.73], [-5.71, 13.23, 19.83], [1.27, 3.79, 20.11], [3.49, 5.09, 20.71], [-5.36, 12.24, 21.03], [0.84, 1.15, 21.34], [-6.04, 12.63, 22.5], [1.46, 1.62, 22.84], [1.19, 3.19, 22.97], [3.47, 4.58, 23.73], [-8.04, 11.71, 23.97], [3.47, 7.85, 7.44], [1.26, 9.37, 7.73], [3.47, 10.73, 8.22], [3.77, 6.7, 8.49], [0.84, 6.75, 8.87], [3.13, 7.09, 10.0], [1.5, 7.23, 10.32], [1.21, 8.8, 10.51], [3.54, 10.11, 11.18], [1.16, 6.24, 11.53], [3.41, 9.01, 13.56], [1.05, 7.33, 13.88], [3.4, 6.02, 14.47], [3.1, 10.05, 14.73], [1.48, 9.93, 15.1], [3.76, 9.58, 16.19], [0.81, 9.47, 16.56], [1.11, 7.92, 16.82], [3.34, 6.61, 17.41], [1.13, 10.51, 17.73], [3.44, 7.69, 19.82], [1.27, 9.38, 20.11], [3.48, 10.7, 20.76], [3.78, 6.64, 20.98], [0.85, 6.76, 21.31], [3.12, 7.04, 22.46], [1.49, 7.21, 22.8], [1.26, 8.79, 22.95], [3.54, 10.22, 23.59], [1.11, 6.17, 23.94], [-5.67, 7.85, 7.44], [1.26, 14.95, 7.73], [-5.67, 10.73, 8.22], [-5.37, 6.7, 8.49], [0.84, 12.33, 8.87], [3.13, 12.67, 10.0], [1.5, 12.81, 10.32], [1.21, 14.38, 10.51], [-5.59, 10.11, 11.18], [1.16, 11.82, 11.53], [-5.73, 9.01, 13.56], [1.05, 12.91, 13.88], [3.4, 11.6, 14.47], [-6.04, 10.05, 14.73], [-7.66, 9.93, 15.1], [-5.38, 9.58, 16.19], [0.81, 15.05, 16.56], [1.11, 13.49, 16.82], [3.34, 12.19, 17.41], [-8.01, 10.51, 17.73], [-5.7, 7.71, 19.78], [1.28, 15.01, 20.11], [-5.59, 10.66, 20.79], [-5.37, 6.69, 20.96], [0.83, 12.48, 21.28], [3.11, 12.72, 22.43], [1.47, 12.84, 22.79], [1.24, 14.4, 23.07], [-5.51, 10.06, 23.6], [1.06, 11.74, 23.86], [-1.1, 2.27, 7.44], [5.83, 9.37, 7.73], [-1.1, 5.15, 8.22], [-0.8, 1.13, 8.49], [5.41, 6.75, 8.87], [7.7, 7.09, 10.0], [6.07, 7.23, 10.32], [5.77, 8.8, 10.51], [-1.02, 4.53, 11.18], [5.73, 6.24, 11.53], [-1.16, 3.43, 13.56], [5.62, 7.33, 13.88], [7.97, 6.02, 14.47], [-1.47, 4.47, 14.73], [-3.09, 4.36, 15.1], [-0.81, 4.01, 16.19], [5.38, 9.47, 16.56], [5.68, 7.92, 16.82], [7.91, 6.61, 17.41], [-3.44, 4.94, 17.73], [-1.06, 2.14, 19.75], [5.81, 9.36, 20.09], [-1.11, 5.13, 20.73], [-0.78, 1.12, 20.95], [5.41, 6.77, 21.32], [7.69, 7.25, 22.37], [6.06, 7.25, 22.78], [5.7, 8.79, 23.0], [-1.05, 4.48, 23.52], [5.87, 6.17, 23.93], [1.55, 2.16, 42.95], [0.89, 5.35, 42.96], [4.82, 2.97, 39.69], [1.54, 2.16, 39.68], [1.54, 2.17, 36.41], [-6.94, 10.13, 36.41], [4.81, 2.96, 33.14], [1.54, 2.17, 33.14], [1.6, 2.3, 29.78], [0.88, 5.46, 29.9], [-3.96, 13.33, 26.14], [1.99, 2.81, 26.52], [-2.37, 4.56, 42.95], [-3.03, 7.74, 42.96], [0.9, 5.36, 39.69], [-2.38, 4.55, 39.68], [-2.37, 4.56, 36.41], [7.42, 6.95, 36.41], [0.89, 5.35, 33.14], [-2.37, 4.56, 33.14], [-2.32, 4.53, 29.91], [-2.99, 7.68, 29.84], [0.85, 5.75, 26.62], [-2.22, 4.34, 26.67], [2.85, 12.52, 42.95], [-6.94, 10.13, 42.96], [-3.01, 7.75, 39.69], [2.84, 12.52, 39.68], [2.85, 12.52, 36.41], [3.5, 9.34, 36.41], [-3.02, 7.74, 33.14], [2.85, 12.52, 33.14], [2.91, 12.59, 29.8], [-7.09, 10.2, 29.85], [-3.0, 7.45, 26.31], [3.22, 12.06, 26.58], [-1.07, 14.91, 42.95], [7.42, 6.94, 42.96], [-6.93, 10.14, 39.69], [-1.07, 14.91, 39.68], [-1.07, 14.91, 36.41], [-0.41, 11.73, 36.41], [-6.94, 10.13, 33.14], [-1.07, 14.91, 33.14], [-1.13, 14.91, 29.93], [7.43, 6.94, 29.74], [-7.56, 10.92, 26.58], [-1.18, 14.91, 26.65], [4.16, 6.15, 42.95], [3.5, 9.33, 42.96], [7.43, 6.95, 39.69], [4.15, 6.15, 39.68], [4.16, 6.15, 36.41], [4.81, 2.96, 36.41], [7.42, 6.95, 33.14], [4.16, 6.15, 33.14], [4.18, 6.02, 29.94], [3.5, 9.3, 30.05], [6.95, 6.8, 26.34], [4.0, 5.99, 26.79], [0.24, 8.54, 42.95], [-0.41, 11.72, 42.96], [3.51, 9.34, 39.69], [0.23, 8.54, 39.68], [0.24, 8.54, 36.41], [0.89, 5.35, 36.41], [3.5, 9.34, 33.14], [0.24, 8.54, 33.14], [0.17, 8.62, 29.88], [-0.39, 11.78, 29.75], [3.52, 9.02, 27.05], [0.09, 8.87, 26.57], [-3.68, 10.93, 42.95], [4.81, 2.96, 42.96], [-0.4, 11.73, 39.69], [-3.68, 10.93, 39.68], [-3.68, 10.93, 36.41], [-3.02, 7.74, 36.41], [-0.41, 11.73, 33.14], [-3.68, 10.93, 33.14], [-3.73, 10.84, 29.84], [-4.27, 14.01, 29.82], [0.19, 12.06, 26.4], [-4.45, 10.27, 26.75]], "relaxed_positions_A": [[-1.1, 7.85, 7.44], [-3.31, 9.37, 7.73], [-1.1, 10.73, 8.22], [-0.8, 6.7, 8.49], [-3.73, 6.75, 8.87], [-1.44, 7.09, 10.0], [-3.07, 7.23, 10.32], [-3.36, 8.8, 10.51], [-1.02, 10.11, 11.18], [-3.41, 6.24, 11.53], [-1.16, 9.01, 13.56], [-3.52, 7.33, 13.88], [-1.17, 6.02, 14.47], [-1.47, 10.05, 14.73], [-3.09, 9.93, 15.1], [-0.81, 9.58, 16.19], [-3.76, 9.47, 16.56], [-3.46, 7.92, 16.82], [-1.23, 6.61, 17.41], [-3.44, 10.51, 17.73], [-1.06, 7.72, 19.76], [-3.29, 9.39, 20.09], [-1.09, 10.74, 20.81], [-0.76, 6.67, 20.94], [-3.73, 6.82, 21.28], [-1.43, 7.17, 22.38], [-3.06, 7.24, 22.75], [-3.35, 8.8, 23.0], [-1.01, 10.04, 23.52], [-3.35, 6.18, 23.89], [-1.1, 13.42, 7.44], [5.83, 3.79, 7.73], [8.04, 5.15, 8.22], [-0.8, 12.28, 8.49], [-3.73, 12.33, 8.87], [-1.44, 12.67, 10.0], [-3.07, 12.81, 10.32], [-3.36, 14.38, 10.51], [-1.02, 15.69, 11.18], [-3.41, 11.82, 11.53], [-1.16, 14.58, 13.56], [-3.52, 12.91, 13.88], [-1.17, 11.6, 14.47], [-1.47, 15.62, 14.73], [6.05, 4.36, 15.1], [-0.81, 15.16, 16.19], [5.38, 3.89, 16.56], [-3.46, 13.49, 16.82], [-1.23, 12.19, 17.41], [5.7, 4.94, 17.73], [-1.13, 13.29, 19.74], [5.79, 3.8, 20.1], [8.01, 5.15, 20.7], [-0.79, 12.32, 20.96], [-3.74, 12.43, 21.37], [-1.45, 12.89, 22.38], [-3.06, 12.84, 22.84], [-3.45, 14.35, 23.22], [-1.04, 15.66, 23.44], [-3.26, 11.71, 23.94], [3.47, 2.27, 7.44], [1.26, 3.79, 7.73], [3.47, 5.15, 8.22], [-5.37, 12.28, 8.49], [0.84, 1.17, 8.87], [-6.01, 12.67, 10.0], [1.5, 1.66, 10.32], [1.21, 3.23, 10.51], [3.54, 4.53, 11.18], [-7.98, 11.82, 11.53], [3.41, 3.43, 13.56], [1.05, 1.76, 13.88], [-5.74, 11.6, 14.47], [3.1, 4.47, 14.73], [1.48, 4.36, 15.1], [3.76, 4.01, 16.19], [0.81, 3.89, 16.56], [1.11, 2.34, 16.82], [-5.8, 12.19, 17.41], [1.13, 4.94, 17.73], [-5.7, 13.24, 19.82], [1.27, 3.79, 20.12], [3.49, 5.09, 20.69], [-5.36, 12.24, 21.02], [0.85, 1.15, 21.33], [-6.03, 12.64, 22.49], [1.47, 1.62, 22.83], [1.19, 3.2, 22.95], [3.47, 4.58, 23.73], [-8.03, 11.71, 23.97], [3.47, 7.85, 7.44], [1.26, 9.37, 7.73], [3.47, 10.73, 8.22], [3.77, 6.7, 8.49], [0.84, 6.75, 8.87], [3.13, 7.09, 10.0], [1.5, 7.23, 10.32], [1.21, 8.8, 10.51], [3.54, 10.11, 11.18], [1.16, 6.24, 11.53], [3.41, 9.01, 13.56], [1.05, 7.33, 13.88], [3.4, 6.02, 14.47], [3.1, 10.05, 14.73], [1.48, 9.93, 15.1], [3.76, 9.58, 16.19], [0.81, 9.47, 16.56], [1.11, 7.92, 16.82], [3.34, 6.61, 17.41], [1.13, 10.51, 17.73], [3.45, 7.69, 19.82], [1.27, 9.37, 20.11], [3.48, 10.7, 20.74], [3.78, 6.64, 20.98], [0.86, 6.75, 21.31], [3.13, 7.04, 22.46], [1.49, 7.21, 22.8], [1.26, 8.79, 22.94], [3.55, 10.22, 23.58], [1.12, 6.17, 23.95], [-5.67, 7.85, 7.44], [1.26, 14.95, 7.73], [-5.67, 10.73, 8.22], [-5.37, 6.7, 8.49], [0.84, 12.33, 8.87], [3.13, 12.67, 10.0], [1.5, 12.81, 10.32], [1.21, 14.38, 10.51], [-5.59, 10.11, 11.18], [1.16, 11.82, 11.53], [-5.73, 9.01, 13.56], [1.05, 12.91, 13.88], [3.4, 11.6, 14.47], [-6.04, 10.05, 14.73], [-7.66, 9.93, 15.1], [-5.38, 9.58, 16.19], [0.81, 15.05, 16.56], [1.11, 13.49, 16.82], [3.34, 12.19, 17.41], [-8.01, 10.51, 17.73], [-5.69, 7.72, 19.78], [1.28, 15.01, 20.11], [-5.59, 10.66, 20.78], [-5.36, 6.69, 20.96], [0.83, 12.47, 21.28], [3.11, 12.71, 22.43], [1.47, 12.84, 22.79], [1.24, 14.4, 23.05], [-5.51, 10.07, 23.59], [1.07, 11.74, 23.86], [-1.1, 2.27, 7.44], [5.83, 9.37, 7.73], [-1.1, 5.15, 8.22], [-0.8, 1.13, 8.49], [5.41, 6.75, 8.87], [7.7, 7.09, 10.0], [6.07, 7.23, 10.32], [5.77, 8.8, 10.51], [-1.02, 4.53, 11.18], [5.73, 6.24, 11.53], [-1.16, 3.43, 13.56], [5.62, 7.33, 13.88], [7.97, 6.02, 14.47], [-1.47, 4.47, 14.73], [-3.09, 4.36, 15.1], [-0.81, 4.01, 16.19], [5.38, 9.47, 16.56], [5.68, 7.92, 16.82], [7.91, 6.61, 17.41], [-3.44, 4.94, 17.73], [-1.05, 2.14, 19.74], [5.81, 9.36, 20.09], [-1.11, 5.13, 20.7], [-0.77, 1.12, 20.94], [5.41, 6.76, 21.31], [7.7, 7.24, 22.36], [6.07, 7.25, 22.77], [5.71, 8.8, 22.98], [-1.06, 4.48, 23.51], [5.88, 6.18, 23.93], [1.54, 2.17, 42.93], [0.89, 5.36, 42.95], [4.82, 2.98, 39.68], [1.53, 2.17, 39.67], [1.54, 2.17, 36.4], [-6.94, 10.14, 36.4], [4.81, 2.97, 33.13], [1.54, 2.17, 33.13], [1.6, 2.3, 29.78], [0.87, 5.47, 29.89], [-3.95, 13.32, 26.16], [2.0, 2.82, 26.49], [-2.37, 4.56, 42.93], [-3.03, 7.75, 42.95], [0.9, 5.37, 39.68], [-2.38, 4.56, 39.67], [-2.37, 4.56, 36.4], [7.42, 6.95, 36.4], [0.89, 5.36, 33.13], [-2.37, 4.56, 33.13], [-2.33, 4.53, 29.91], [-2.99, 7.68, 29.82], [0.83, 5.75, 26.62], [-2.22, 4.33, 26.67], [2.85, 12.53, 42.93], [-6.94, 10.14, 42.95], [-3.02, 7.76, 39.68], [2.84, 12.53, 39.67], [2.85, 12.53, 36.4], [3.5, 9.34, 36.4], [-3.03, 7.75, 33.13], [2.85, 12.53, 33.13], [2.91, 12.59, 29.81], [-7.09, 10.2, 29.84], [-2.99, 7.44, 26.32], [3.23, 12.06, 26.59], [-1.07, 14.92, 42.93], [7.42, 6.95, 42.95], [-6.93, 10.14, 39.68], [-1.08, 14.92, 39.67], [-1.07, 14.92, 36.4], [-0.42, 11.73, 36.4], [-6.94, 10.14, 33.13], [-1.07, 14.92, 33.13], [-1.13, 14.91, 29.92], [7.43, 6.93, 29.73], [-7.56, 10.92, 26.6], [-1.18, 14.91, 26.65], [4.15, 6.15, 42.93], [3.5, 9.34, 42.95], [7.43, 6.96, 39.68], [4.15, 6.15, 39.67], [4.15, 6.15, 36.4], [4.81, 2.97, 36.4], [7.42, 6.95, 33.13], [4.15, 6.15, 33.13], [4.18, 6.02, 29.94], [3.5, 9.3, 30.04], [6.94, 6.79, 26.35], [3.98, 5.98, 26.78], [0.24, 8.54, 42.93], [-0.42, 11.73, 42.95], [3.51, 9.35, 39.68], [0.23, 8.54, 39.67], [0.24, 8.54, 36.4], [0.89, 5.36, 36.4], [3.5, 9.34, 33.13], [0.24, 8.54, 33.13], [0.17, 8.62, 29.89], [-0.39, 11.79, 29.74], [3.51, 9.02, 27.04], [0.08, 8.87, 26.56], [-3.68, 10.93, 42.93], [4.81, 2.97, 42.95], [-0.4, 11.74, 39.68], [-3.69, 10.93, 39.67], [-3.68, 10.93, 36.4], [-3.03, 7.75, 36.4], [-0.42, 11.73, 33.13], [-3.68, 10.93, 33.13], [-3.73, 10.83, 29.84], [-4.28, 14.01, 29.81], [0.19, 12.07, 26.41], [-4.46, 10.26, 26.75]], "largest_force_eV_per_A": 0.043}, "run_times": ["structure search with the learned potential PET-MAD and D3 (264 atoms): 672 s on 16 vCPUs (Intel Xeon).", "r²SCAN+rVV10 potentials and edges of a bulk crystal in our DFT code, 2 runs (2 to 20 atoms): 4 to 14 s each on 16 vCPUs (AMD EPYC).", "HSE06 band edges of a bulk crystal in our DFT code, 2 runs (2 to 20 atoms): 12 to 13 s each on 16 vCPUs (AMD EPYC, Intel Xeon).", "r²SCAN+rVV10 relaxation of a slab in our DFT code, 3 runs (84 to 264 atoms): 60 to 576 s each on 16 vCPUs (AMD EPYC, Intel Xeon).", "r²SCAN+rVV10 single point of a slab in our DFT code, 3 runs (84 to 264 atoms): 60 to 409 s each on 16 vCPUs (AMD EPYC)."]}